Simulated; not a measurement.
{"material": "P-4m2 Si₃Ge(112) [diamond structure (110)] on F-43m LiZnP(110)", "family": "junctions of semiconductors and insulators", "design": {"substrate": "LiZnP", "film": "Si3Ge", "fit": 1}, "method": "One abrupt interface between two stoichiometric slabs in vacuum, at 0 K, with the film strained to the substrate. Indices are on the axes of each space group's standard setting. Each crystal was relaxed beforehand in r²SCAN+rVV10 in VASP. The learned potential PET-MAD ranked its faces and endings, and with D3 chose the arrangement, and but for magnetic metals and some other magnets set the film's thinning and inner displacements and each slab's far face, which DFT holds as they are. r²SCAN+rVV10 in our DFT code (PAW, 480 eV, dipole correction) relaxed up to 6 Å on each side of the interface, and the same atoms of each slab alone, for up to three pairs of endings. The values are those of the pair with the highest work of separation less the cost of its two cuts, which is the potential's less what the bare slabs gain in DFT. Band edges are those of the unstrained bulk crystals in HSE06, plus any spin–orbit shift from r²SCAN in VASP, lined up by the atoms' potentials in each slab's middle, and followed to the interface along any field there.", "check_against_measurements": {"summary": "The valence offsets were compared with published measurements on 103 pairs, whatever face was measured, and the conduction offsets on 40, many of them derived from measured gaps. They were 0.91 and 0.93 eV off (root mean square). Half of the valence offsets were within 0.38 eV, but 19 missed by over 1 eV, and the worst by 3.9 eV. Sorted afterwards, those with a face that is said to be made neutral by a partly filled plane, or with a warning of a field, did no better than predicting no change, and those with a gap of over 6 eV were about 1.2 eV off. The work and the dipole are unchecked. About a fifth of the library was added after this comparison: most of its magnets, ordered alloys and semimetals, every crystal of over 24 atoms, and those with Pr, Nd or a noble gas.", "properties": {"valence offset": {"bar": "missed, with a mean error in a change of 0.92 eV, against a bar of 0.35 and 1.76 for predicting no change", "least_change_taken_as_resolved": "0.95 eV"}, "conduction offset": {"bar": "missed, with a mean error in a change of 0.70 eV, against a bar of 0.35 and 1.42 for predicting no change", "least_change_taken_as_resolved": "0.95 eV"}}}, "known_limit": "Our DFT code often warns that a k-mesh, which is shifted off Γ, lacks the crystal's symmetry. For 107 bulk crystals with that warning, the HSE06 gaps were within 0.1 eV of VASP's. Its effect on the slabs is untested.", "warnings": ["Si₃Ge is a small ordered cell, which stands for a crystal whose mixed atoms are usually disordered. Its gap and band edges may differ from a random one's by a few tenths of an eV.", "Nothing tests how far the two crystals would react in time, or whether this interface could be grown. Other faces, endings or oxygen contents can give very different values."], "substrate": {"formula": "LiZnP", "space_group": "F-43m", "lattice_lengths_A": [5.689, 5.689, 5.689], "face": "(110)", "cells_in_the_ending": 1, "outer_planes_before_relaxing": "LiZnP, LiZnP at 2.0 Å", "on_the_relaxed_bare_face": "each element's outermost atom lies at a depth of 0.0 Å for Li, 0.2 Å for P and 0.7 Å for Zn", "hse06_gap_eV": 1.85, "r2scan_rvv10_gap_without_spin_orbit_coupling_eV": 1.52, "spin_orbit_coupling_included": true, "bare_ionisation_energy_eV": 4.46, "bare_electron_affinity_eV": 2.61}, "film": {"formula": "Si3Ge", "space_group": "P-4m2", "lattice_lengths_A": [3.868, 3.868, 5.496], "face": "(112)", "cells_in_the_ending": 1, "outer_planes_before_relaxing": "Si₃Ge, Si₃Ge at 2.0 Å", "on_the_relaxed_bare_face": "each element's outermost atom lies at a depth of 0.0 Å for Ge and 0.2 Å for Si", "note": "The lattice lengths are the unstrained crystal's, and the bare levels the strained film's.", "hse06_gap_eV": 0.82, "r2scan_rvv10_gap_without_spin_orbit_coupling_eV": 0.47, "spin_orbit_coupling_included": true, "bare_ionisation_energy_eV": 5.46, "bare_electron_affinity_eV": 4.63}, "fit": "1 cell of Si₃Ge(112) on 2 of LiZnP(110), with [1-10] along [001], in 45.8 Å² and 118 atoms; the film is strained by +4.0% and +3.8% in the plane and −1.9% along its normal", "values": {"valence_offset_eV": 0.27, "conduction_offset_eV": -0.76, "work_of_separation_J_per_m2": 1.99, "shortest_distance_across_A": 2.32, "interface_dipole_eV": 1.26, "alignment": "straddling (type I), with the lower conduction edge in Si₃Ge and the higher valence edge in Si₃Ge"}, "standard_errors": {}, "definitions": {"valence_offset_eV": "The film's valence edge less the substrate's.", "conduction_offset_eV": "The film's conduction edge less the substrate's.", "work_of_separation_J_per_m2": "The energy to part the interface into two relaxed slabs, with the film still strained.", "shortest_distance_across_A": "The shortest distance between an atom of the substrate and one of the film.", "interface_dipole_eV": "How far joining raises the film's levels against the substrate's, from where a common vacuum level puts them."}, "search": ["the learned potential PET-MAD, with D3's dispersion, relaxed 32 placings, and has a work of separation of 2.11 J/m² for this one", "LiZnP ends, before relaxing and in one cell of its face, in LiZnP, LiZnP at 2.0 Å", "Si₃Ge ends, before relaxing and in one cell of its face, in Si₃Ge, Si₃Ge at 2.0 Å", "Si₃Ge's indices are on its ordered cell's axes, and its (112) is the (110) face of its parent diamond structure", "the far face of Si₃Ge, away from the interface, is capped with hydrogen, which the count of atoms includes"], "other_endings": [], "bonding": "shortest distance across 2.32 Å (Si–P, the film's atom first); contacts within 1.17 times their covalent radii and 0.7 Å of both atoms' shortest: Si–P 4.4 per nm² at 2.32 Å, Si–Zn 2.2 per nm² at 2.43 Å, Ge–Zn 2.2 per nm² at 2.45 Å, Ge–Li 2.2 per nm² at 2.51 Å, Si–Li 2.2 per nm² at 2.52 Å", "structure": {"cell_A": [[0.0, 5.689, 0.0], [-8.046, 0.0, 0.0], [0.0, 0.0, 57.6]], "symbols": "Li Zn P Li Zn P Li Zn P Li Zn P Li Zn P Li Zn P Li Zn P Li Zn P Li Zn P Li Zn P Li Zn P Li Zn P Li Zn P Li Zn P Li Zn P Li Zn P Li Zn P Li Zn P Li Zn P Li Zn P Li Zn P Li Zn P Si Ge Si Si Si Ge Si Si Si Ge Si Si Si Ge Si Si Si Ge Si Si Si Ge Si Si Si Ge Si Si Si Ge Si Si Si Ge Si Si Si Ge Si Si Si Ge Si Si Si Ge Si Si H H H H", "substrate_atoms": 66, "positions_from_the_learned_potential_A": [[-4.02, 5.63, 6.59], [-4.02, 2.5, 7.22], [-2.01, 1.41, 6.78], [-2.01, 2.89, 8.88], [-2.01, 0.05, 8.78], [-4.02, 4.3, 8.78], [-4.02, 5.68, 10.82], [-4.02, 2.83, 10.83], [-2.01, 1.42, 10.83], [-2.01, 2.84, 12.82], [-2.01, 0.0, 12.82], [-4.02, 4.27, 12.82], [-4.02, 0.0, 14.83], [-4.02, 2.84, 14.83], [-2.01, 1.42, 14.83], [-2.01, 2.84, 16.85], [-2.01, 0.0, 16.85], [-4.02, 4.27, 16.85], [-4.02, 0.0, 18.86], [-4.02, 2.84, 18.86], [-2.01, 1.42, 18.86], [-2.01, 2.84, 20.87], [-2.01, 0.0, 20.87], [-4.02, 4.27, 20.87], [-4.02, 0.0, 22.86], [-4.02, 2.85, 22.85], [-2.01, 1.42, 22.89], [-2.01, 2.86, 24.87], [-2.01, 5.69, 24.89], [-4.02, 4.26, 24.85], [-4.03, 0.09, 26.74], [-4.03, 2.94, 26.95], [-2.0, 1.48, 26.93], [-8.04, 5.63, 6.59], [-8.05, 2.5, 7.22], [-6.03, 1.41, 6.78], [-6.03, 2.89, 8.88], [-6.03, 0.05, 8.78], [-8.05, 4.3, 8.78], [-8.04, 5.68, 10.82], [-8.05, 2.83, 10.83], [-6.03, 1.42, 10.83], [-6.03, 2.84, 12.82], [-6.03, 0.0, 12.82], [0.0, 4.27, 12.82], [-8.05, 0.0, 14.83], [0.0, 2.84, 14.83], [-6.03, 1.42, 14.83], [-6.03, 2.84, 16.85], [-6.03, 0.0, 16.85], [-8.05, 4.27, 16.85], [0.0, 0.0, 18.86], [-8.05, 2.84, 18.86], [-6.03, 1.42, 18.86], [-6.03, 2.84, 20.87], [-6.03, 0.0, 20.87], [0.0, 4.27, 20.87], [-8.05, 0.0, 22.86], [-0.0, 2.85, 22.85], [-6.04, 1.42, 22.89], [-6.04, 2.86, 24.87], [-6.04, 5.69, 24.89], [-0.0, 4.26, 24.85], [-8.05, 0.1, 26.73], [-8.04, 2.98, 26.98], [-6.04, 1.48, 26.92], [-0.07, 3.0, 49.72], [-6.07, 1.72, 49.71], [-2.08, 1.7, 49.69], [-4.05, 3.06, 49.69], [-2.09, 0.2, 47.87], [-0.05, 4.53, 47.87], [-4.08, 4.53, 47.85], [-6.06, 0.22, 47.84], [-4.11, 3.06, 45.98], [-2.06, 1.69, 45.97], [-6.09, 1.67, 45.95], [-0.03, 3.07, 45.94], [-6.12, 0.21, 44.08], [-4.08, 4.54, 44.07], [-0.07, 4.52, 44.06], [-2.05, 0.24, 44.05], [-0.08, 3.06, 42.17], [-6.08, 1.69, 42.17], [-2.07, 1.67, 42.15], [-4.05, 3.08, 42.15], [-2.08, 0.21, 40.27], [-0.03, 4.54, 40.26], [-4.07, 4.52, 40.25], [-6.05, 0.24, 40.24], [-4.08, 3.06, 38.37], [-2.04, 1.69, 38.36], [-6.07, 1.67, 38.35], [-0.01, 3.08, 38.34], [-6.09, 0.21, 36.47], [-4.04, 4.54, 36.46], [-0.03, 4.52, 36.45], [-2.01, 0.24, 36.44], [-0.04, 3.06, 34.56], [-6.04, 1.69, 34.56], [-2.03, 1.67, 34.54], [-4.01, 3.08, 34.54], [-2.05, 0.23, 32.65], [-0.01, 4.54, 32.66], [-4.04, 4.54, 32.66], [-6.02, 0.24, 32.61], [-4.06, 3.08, 30.79], [-2.02, 1.7, 30.73], [-6.04, 1.7, 30.73], [-8.03, 3.07, 30.75], [-6.05, 0.21, 28.87], [-4.04, 4.46, 28.86], [-8.04, 4.49, 28.88], [-2.0, 0.18, 28.85], [-0.07, 3.79, 50.99], [-6.05, 0.89, 51.01], [-2.11, 0.94, 50.97], [-4.04, 3.84, 50.96]], "relaxed_positions_A": [[-4.02, 5.63, 6.59], [-4.02, 2.5, 7.22], [-2.01, 1.41, 6.78], [-2.01, 2.89, 8.88], [-2.01, 0.05, 8.78], [-4.02, 4.3, 8.78], [-4.02, 5.68, 10.82], [-4.02, 2.83, 10.83], [-2.01, 1.42, 10.83], [-2.01, 2.84, 12.82], [-2.01, 0.0, 12.82], [-4.02, 4.27, 12.82], [-4.02, 0.0, 14.83], [-4.02, 2.84, 14.83], [-2.01, 1.42, 14.83], [-2.01, 2.84, 16.85], [-2.01, 0.0, 16.85], [-4.02, 4.27, 16.85], [-4.02, 0.0, 18.86], [-4.02, 2.84, 18.86], [-2.01, 1.42, 18.86], [-2.01, 2.84, 20.87], [-2.01, 0.0, 20.87], [-4.02, 4.27, 20.87], [-4.02, -0.0, 22.87], [-4.02, 2.84, 22.87], [-2.01, 1.42, 22.88], [-2.01, 2.85, 24.89], [-2.01, 5.68, 24.9], [-4.02, 4.25, 24.86], [-4.03, 0.09, 26.74], [-4.03, 2.93, 26.96], [-2.01, 1.47, 26.94], [-8.04, 5.63, 6.59], [-8.05, 2.5, 7.22], [-6.03, 1.41, 6.78], [-6.03, 2.89, 8.88], [-6.03, 0.05, 8.78], [-8.05, 4.3, 8.78], [-8.04, 5.68, 10.82], [-8.05, 2.83, 10.83], [-6.03, 1.42, 10.83], [-6.03, 2.84, 12.82], [-6.03, 0.0, 12.82], [0.0, 4.27, 12.82], [-8.05, 0.0, 14.83], [0.0, 2.84, 14.83], [-6.03, 1.42, 14.83], [-6.03, 2.84, 16.85], [-6.03, 0.0, 16.85], [-8.05, 4.27, 16.85], [0.0, 0.0, 18.86], [-8.05, 2.84, 18.86], [-6.03, 1.42, 18.86], [-6.03, 2.84, 20.87], [-6.03, 0.0, 20.87], [0.0, 4.27, 20.87], [-8.05, -0.0, 22.87], [-0.0, 2.84, 22.86], [-6.03, 1.42, 22.89], [-6.04, 2.85, 24.88], [-6.04, 5.68, 24.89], [-0.0, 4.25, 24.86], [-8.05, 0.09, 26.73], [-8.04, 2.98, 26.99], [-6.05, 1.48, 26.94], [-0.07, 3.02, 49.77], [-6.06, 1.73, 49.75], [-2.07, 1.72, 49.74], [-4.04, 3.08, 49.74], [-2.08, 0.22, 47.92], [-0.04, 4.55, 47.92], [-4.07, 4.55, 47.9], [-6.06, 0.24, 47.89], [-4.1, 3.08, 46.03], [-2.05, 1.71, 46.02], [-6.08, 1.69, 46.0], [-0.02, 3.09, 45.99], [-6.12, 0.23, 44.12], [-4.07, 4.55, 44.12], [-0.06, 4.54, 44.1], [-2.04, 0.26, 44.1], [-0.07, 3.07, 42.22], [-6.07, 1.71, 42.21], [-2.06, 1.69, 42.2], [-4.04, 3.1, 42.19], [-2.07, 0.23, 40.32], [-0.03, 4.55, 40.31], [-4.06, 4.54, 40.3], [-6.04, 0.26, 40.29], [-4.08, 3.07, 38.42], [-2.03, 1.71, 38.41], [-6.06, 1.69, 38.4], [0.0, 3.1, 38.39], [-6.08, 0.23, 36.51], [-4.03, 4.55, 36.51], [-0.02, 4.54, 36.49], [-2.0, 0.26, 36.49], [-0.03, 3.07, 34.61], [-6.03, 1.71, 34.6], [-2.02, 1.69, 34.59], [-4.0, 3.1, 34.58], [-2.04, 0.25, 32.69], [-0.01, 4.55, 32.7], [-4.03, 4.55, 32.69], [-6.02, 0.25, 32.66], [-4.05, 3.09, 30.82], [-2.02, 1.72, 30.75], [-6.04, 1.71, 30.76], [-8.03, 3.09, 30.79], [-6.06, 0.23, 28.9], [-4.04, 4.47, 28.88], [-8.04, 4.49, 28.89], [-2.0, 0.19, 28.88], [-0.06, 3.81, 51.04], [-6.04, 0.91, 51.06], [-2.1, 0.95, 51.02], [-4.03, 3.86, 51.01]], "largest_force_eV_per_A": 0.016}, "run_times": ["structure search with the learned potential PET-MAD and D3 (118 atoms): 391 s on 16 vCPUs (AMD EPYC).", "r²SCAN+rVV10 potentials and edges of a bulk crystal in our DFT code, 2 runs (3 to 4 atoms): 4 to 5 s each on 16 vCPUs (AMD EPYC).", "HSE06 band edges of a bulk crystal in our DFT code, 2 runs (3 to 4 atoms): 6 to 7 s each on 16 vCPUs (AMD EPYC).", "r²SCAN+rVV10 relaxation of a slab in our DFT code, 3 runs (52 to 118 atoms): 30 to 98 s each on 16 vCPUs (AMD EPYC).", "r²SCAN+rVV10 single point of a slab in our DFT code, 3 runs (52 to 118 atoms): 22 to 108 s each on 16 vCPUs (AMD EPYC, Intel Xeon)."]}